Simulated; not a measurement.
{"formula": "K4Cm2(CO3)3F4", "space_group": "C2", "property": "orbital make-up of the electronic states", "method": {"name": "r²SCAN, with Löwdin's projections of the states", "program": "our DFT code", "known_error": "In our tests on 61 crystals, our DFT code and VASP agreed within 0.05 eV on a centre and 1 point on a share nine times in ten, but another choice of orbitals often changes a share by 10 to 60% of itself, and typically moves a centre by 0.1 eV, or by 0.3 for an early metal's d and 0.7 for a metal's p."}, "notes": ["Our DFT code projects the states on free atoms' orbitals, made orthogonal by Löwdin's method, and our own script averages over energy, so counts and shares are approximate.", "A shell's centre is the mean energy of the middle 80% of its filled states, over all its element's atoms, and its marks are the means around their 10% and 90% points. Its count includes its share of the bonds, so a formally empty shell has one too.", "What a shell has below the lowest energy that is counted, as in the 2s bands of N, O and F, is left out, so its count can be short.", "Energies are from the valence-band top, and states are counted down to −12 eV, or −17 for K 3p. A shell may have gaps between its marks, so its centre is a mean and needn't be a level. Weight in a distant band can pull a mark far out, and the centre too.", "In reality the 5f states of Cm are much changed by spin–orbit coupling and by correlation, which are left out, so their figures are only a rough guide.", "The shares of the highest filled and the lowest empty state are means over any states that are degenerate with them. Those within 0.3 eV can differ, since a flatter band nearby can outweigh that state.", "The rest of the states lies in shells that aren't named, such as most elements' outer s, or in no orbital, as between the atoms. Most metals' empty p shells aren't projected on, so their neighbours' counts and shares take in part of that weight.", "The d shell of Cm is wide enough to take in part of the neighbours' states, so its weight in the filled states can be too high.", "The remaining notes are on the crystal's structure and ground state.", "Nearly all the compounds of Cm from which the hull is built are copies of like elements' compounds, so a missing competing phase is likelier than usual.", "The gap in r²SCAN is typically 20 to 30% too narrow, by our tests.", "With spin–orbit coupling a gap in r²SCAN is usually too narrow, so it needn't be nearer the real one than the gap without.", "r²SCAN can choose the wrong magnetic order, or give one to a crystal that really has none."], "structure": {"cell": {"a": 10.482, "b": 9.08, "c": 7.035, "beta": 102.3}, "sites": [["K", "2a", 0, 0, 0], ["K", "2b", 0, 0.1555, 0.5], ["K", "4c", 0.1841, 0.6871, 0.8843], ["Cm", "4c", 0.1455, 0.4965, 0.3547], ["C", "2a", 0, 0.351, 0], ["C", "4c", 0.155, 0.822, 0.3721], ["O", "2a", 0, 0.4928, 0], ["O", "4c", 0.0703, 0.2817, 0.1447], ["O", "4c", 0.0795, 0.7469, 0.2381], ["O", "4c", 0.1523, 0.9617, 0.3778], ["O", "4c", 0.2373, 0.7503, 0.5045], ["F", "4c", 0.0844, 0.4726, 0.6544], ["F", "4c", 0.1951, 0.0115, 0.82]], "relaxed_in": "r²SCAN", "starting_structure": "a guess, made by putting other elements into another crystal's structure, with its cell estimated from like compounds, by learned potentials and a fit to DFT's volumes"}, "values": {"filled_shells": {"K 3p": {"electrons_per_atom": 6.0, "centre_eV": -12.01, "lower_mark_eV": -12.2, "upper_mark_eV": -11.8}, "Cm 6d": {"electrons_per_atom": 1.0, "centre_eV": -3.97, "lower_mark_eV": -6.8, "upper_mark_eV": -1.5}, "Cm 5f": {"electrons_per_atom": 7.1, "centre_eV": -0.82, "lower_mark_eV": -2.1, "upper_mark_eV": -0.4}, "C 2p": {"electrons_per_atom": 1.4, "centre_eV": -6.23, "lower_mark_eV": -6.7, "upper_mark_eV": -6.0}, "O 2p": {"electrons_per_atom": 4.7, "centre_eV": -3.42, "lower_mark_eV": -7.1, "upper_mark_eV": -1.3}, "F 2p": {"electrons_per_atom": 5.6, "centre_eV": -3.48, "lower_mark_eV": -4.4, "upper_mark_eV": -2.7}}, "shares_within_0.3_eV_of_the_valence_band_top_percent": {"Cm 5f": 52, "O 2p": 45, "Cm 6d": 1, "the rest": 1}, "shares_within_0.3_eV_of_the_conduction_band_bottom_percent": {"Cm 5f": 96, "O 2p": 1, "F 2p": 1, "Cm 6d": 1, "the rest": 1}, "shares_of_the_highest_filled_state_percent": {"O 2p": 49, "Cm 5f": 49, "the rest": 1}, "shares_of_the_lowest_empty_state_percent": {"Cm 5f": 90, "Cm 6d": 1, "O 2p": 1, "F 2p": 1, "the rest": 7}}, "ground_state": {"method": "r²SCAN", "program": "our DFT code", "energy_above_hull_meV_per_atom": 0, "magnetic_order": "antiferromagnetic"}, "notes_on_the_results": {"notes": ["The highest energy at which K 3p holds most of the states is −11.70 eV, and the next band begins 3.05 eV above that."]}, "run_times": {"this_property": ["Our DFT code, r²SCAN single point with density of states (22 atoms, 4×4×4 k-mesh, 8×8×8 k-mesh for the density of states, spin-polarised): 8.0 min on 16 vCPUs (Intel Xeon)."]}}